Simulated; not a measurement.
{"material": "amorphous Sb₁₂Si₇Se₇₀.₅S₁₀.₅", "family": "chalcogenide glasses", "design": {"Ge": 0, "As": 0, "Sb": 12, "Si": 7, "Ga": 0, "chalcogens": {"Se": 87, "S": 13}}, "nominal_atomic_percent": {"Sb": 12, "Si": 7, "Se": 70.47, "S": 10.53}, "method": "One small cell of this glass. Two learned potentials were used, both NEPs fitted to r²SCAN-D3. The second is the first, fitted further with 1,739 structures of Sb with S, Se or Te. The second quenched this cell from the melt, at the density of its own larger glasses. The first's quench, which is also among the runs, only gave the glass's own record its density. r²SCAN-D3 in the DFT code relaxed the atoms without spin, with the volume held, and HSE06 was run on the result. A gap lies between a cell's highest filled and lowest empty levels at Γ. The gap without tail states leaves about four orbitals per hundred atoms out of each band. The formation energy is from the elements' crystals, with no correction. The quench is many orders of magnitude faster than any real melt's, and the glass has no hydrogen or pores, so a deposited film may be denser or lighter. This composition may crystallise or unmix when it is really melted. The potentials' structures are approximate, which can leave the gaps a little too narrow, and the second's haven't been compared with measurements. No glass with Sb and without Ge was compared with measurements.", "check_against_measurements": "None of these values has been checked against measurements.", "atoms_in_the_cell": {"S": 9, "Sb": 10, "Se": 59, "Si": 6}, "shows_crystalline_order": false, "formation_energy_ev_per_atom": -0.098, "r2scan_gap_ev": null, "r2scan_gap_without_tail_states_ev": 1.584, "hse06_gap_ev": null, "hse06_gap_without_tail_states_ev": 2.131, "relaxation": {"converged": true, "largest_force_left_ev_per_angstrom": 0.053}, "structure_from_the_learned_potential": {"cubic_cell_side_angstrom": 13.796, "positions_angstrom": {"S": [[7.217, 13.189, 0.988], [9.577, 7.149, 8.577], [13.056, 9.845, 12.709], [0.811, 4.204, 9.834], [4.286, 11.904, 5.796], [3.869, 12.474, 3.887], [6.281, 10.662, 12.669], [7.132, 0.109, 4.56], [6.654, 1.858, 7.383]], "Sb": [[6.043, 6.463, 3.771], [1.423, 12.971, 4.149], [4.12, 3.303, 12.871], [2.647, 8.863, 2.56], [11.388, 11.914, 5.661], [5.814, 9.514, 9.101], [12.211, 11.248, 9.547], [13.664, 7.521, 12.215], [2.777, 5.765, 9.926], [8.244, 1.02, 2.55]], "Se": [[3.833, 13.717, 7.044], [6.004, 12.335, 9.065], [3.757, 5.727, 2.096], [3.233, 2.191, 2.59], [5.721, 4.766, 5.712], [12.45, 3.603, 1.246], [9.83, 10.721, 8.572], [7.585, 4.403, 12.947], [7.709, 6.577, 12.051], [5.633, 9.542, 2.283], [1.932, 9.483, 9.799], [12.877, 6.961, 6.239], [1.172, 1.103, 2.378], [3.419, 9.618, 7.996], [2.715, 1.135, 12.387], [1.912, 11.037, 1.272], [13.734, 3.476, 5.517], [8.797, 6.355, 4.167], [13.29, 12.175, 7.356], [13.054, 0.009, 12.106], [11.372, 6.381, 12.831], [12.113, 10.987, 2.126], [0.376, 7.779, 1.643], [4.317, 7.935, 12.803], [4.468, 13.413, 12.634], [12.45, 5.259, 4.663], [7.69, 12.929, 10.55], [5.859, 6.753, 8.872], [11.519, 5.745, 1.279], [9.151, 8.322, 5.34], [11.233, 6.126, 9.54], [11.696, 0.26, 0.213], [8.923, 2.473, 10.008], [4.509, 3.873, 10.36], [9.411, 2.951, 5.15], [1.603, 9.419, 4.986], [12.425, 2.644, 7.299], [1.958, 0.913, 6.074], [1.983, 4.774, 13.277], [5.034, 13.508, 1.139], [8.12, 7.9, 0.152], [2.878, 11.063, 11.324], [2.634, 5.814, 7.302], [10.834, 2.415, 13.772], [5.089, 8.237, 5.472], [11.533, 13.695, 10.325], [10.528, 9.235, 2.038], [7.651, 3.539, 8.362], [9.054, 10.002, 3.69], [7.987, 4.569, 1.472], [2.542, 4.309, 3.46], [7.211, 1.354, 11.129], [6.471, 2.924, 2.253], [12.949, 7.744, 9.654], [0.401, 3.644, 11.915], [13.127, 8.877, 4.928], [9.156, 8.878, 9.923], [9.749, 13.758, 7.18], [12.021, 0.31, 4.294]], "Si": [[4.727, 9.796, 11.52], [11.005, 1.491, 5.942], [8.169, 1.228, 6.016], [6.069, 8.941, 0.172], [13.764, 9.909, 0.936], [4.776, 6.477, 6.886]]}}, "structure_relaxed_by_dft": {"cubic_cell_side_angstrom": 13.796, "positions_angstrom": {"S": [[6.725, 12.681, 1.332], [9.776, 6.723, 8.773], [11.945, 8.948, 13.121], [1.43, 3.798, 9.675], [3.998, 11.984, 5.524], [3.699, 12.299, 3.511], [6.559, 10.558, 12.489], [7.245, 13.608, 4.784], [6.802, 2.153, 7.264]], "Sb": [[5.973, 7.09, 3.482], [1.414, 13.452, 3.389], [4.387, 3.004, 12.602], [2.063, 9.21, 2.707], [11.209, 11.67, 6.517], [5.761, 9.914, 8.75], [12.261, 10.895, 10.313], [13.344, 6.916, 12.407], [3.242, 5.679, 9.698], [8.062, 0.597, 2.536]], "Se": [[3.727, 0.189, 6.369], [5.657, 12.769, 9.046], [4.321, 5.832, 1.855], [3.252, 3.049, 4.119], [6.168, 5.2, 5.352], [12.956, 3.944, 1.579], [9.84, 10.23, 9.518], [8.236, 3.893, 12.982], [6.836, 5.664, 12.252], [5.805, 9.416, 2.004], [2.14, 9.435, 9.902], [12.678, 7.658, 6.501], [2.243, 1.886, 2.309], [3.305, 9.941, 7.884], [2.837, 0.989, 12.057], [1.197, 10.719, 0.756], [13.135, 4.083, 5.283], [8.646, 7.078, 3.211], [13.128, 12.099, 8.135], [12.535, 0.807, 11.689], [11.244, 5.411, 12.383], [11.883, 11.186, 2.055], [0.002, 7.691, 2.188], [4.407, 7.977, 12.394], [4.744, 13.438, 12.275], [11.637, 5.878, 5.313], [7.746, 13.0, 10.122], [5.782, 6.989, 8.693], [11.27, 5.446, 0.962], [9.105, 8.296, 5.087], [11.708, 5.669, 9.249], [13.355, 0.622, 0.087], [9.183, 2.717, 9.925], [5.052, 3.831, 10.241], [9.625, 2.629, 4.875], [0.958, 10.32, 4.885], [12.595, 2.734, 7.158], [1.413, 0.324, 5.871], [2.515, 4.762, 13.039], [4.733, 13.487, 0.917], [7.895, 7.339, 13.656], [3.028, 11.229, 11.22], [2.892, 5.489, 7.128], [11.955, 1.797, 1.537], [4.666, 8.408, 5.285], [10.959, 12.893, 11.407], [9.582, 10.542, 2.056], [7.987, 3.791, 8.181], [8.837, 10.576, 4.229], [8.205, 3.947, 1.535], [2.725, 5.192, 3.44], [7.674, 1.321, 11.116], [6.452, 2.593, 2.357], [13.245, 7.352, 9.812], [0.695, 3.948, 11.734], [12.585, 9.444, 4.91], [9.346, 8.095, 10.409], [9.812, 0.264, 7.523], [11.963, 13.462, 4.708]], "Si": [[4.916, 9.909, 11.249], [11.167, 1.371, 6.011], [8.236, 1.197, 6.022], [6.14, 8.803, 13.667], [13.066, 9.511, 1.005], [4.878, 6.528, 6.68]]}}, "notes_on_the_results": {"why_null": "Values of r2scan_gap_ev and hse06_gap_ev that aren't known to be sound are left out."}, "run_times": ["the first learned potential's quench at 0.5 K/ps in LAMMPS, 4 melts to a run, 4 runs (399 to 400 atoms): 6,161 to 6,963 s each on 4 vCPUs (AMD EPYC).", "the second learned potential's quench at 0.5 K/ps in LAMMPS, 16 melts to a run: 4,741 s on 16 vCPUs (AMD EPYC).", "the second learned potential's quench of small cells in LAMMPS, 6 cells to a run: 138 s on 8 vCPUs (Intel Xeon).", "r²SCAN-D3 relaxation of the atoms in the DFT code, 6 cells to a run: 1,174 s on 16 vCPUs (Intel Xeon).", "HSE06 single point, 6 cells to a run: 482 s on 16 vCPUs (Intel Xeon).", "r²SCAN-D3 single point, 6 cells to a run: 66 s on 16 vCPUs (Intel Xeon)."]}